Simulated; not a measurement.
{"formula": "AuCr2S4", "space_group": "Fd-3m", "property": "plasma frequency and Fermi velocity", "method": {"name": "r²SCAN", "program": "The DFT code and BoltzTraP2 26.3.1", "known_error": "In our tests on 28 metals, its plasma frequencies missed the measured ones by 13% in the median and were mostly too high, most of all in the magnets Fe and FeSn, at 1.7 and 2.6 times the measured."}, "notes": ["BoltzTraP2 interpolated the bands from 84 irreducible k-points. The sums over the Fermi surface are at 300 K, without spin–orbit coupling. The plasma frequency is Drude's, unscreened. All electrons are taken to have one mean free path λ, which isn't calculated. Correlations that make electrons heavier are left out.", "These are the figures of the magnetic order that is given, and can change much with that order.", "The remaining notes are on the crystal's structure and ground state.", "Without a U, r²SCAN can turn an insulating sulfide or selenide with moments into a metal, as r²SCAN did GaV₄S₈ in our tests, though most such metals had no gap in HSE06 either.", "r²SCAN can give a metal moments that are too large, or that the real one lacks, and can choose the wrong order."], "structure": {"origin_choice": 2, "cell": {"a": 10.095}, "sites": [["Au", "8a", 0.125, 0.125, 0.125], ["Cr", "16d", 0.5, 0.5, 0.5], ["S", "32e", 0.2633, 0.2633, 0.2633]], "relaxed_in": "r²SCAN", "starting_structure": "a guess, made by putting other elements into another crystal's structure, and relaxing or resizing it with learned potentials"}, "values": {"plasma_frequency_eV": 2.21, "rms_fermi_velocity_1e5_m_per_s": 3.04, "resistivity_times_mean_free_path_1e-16_ohm_m2": 33.8, "spin_polarisation_of_current_percent": 23}, "ground_state": {"method": "r²SCAN", "program": "dft", "energy_above_hull_meV_per_atom": 58, "magnetic_order": "ferromagnetic"}, "notes_on_the_results": {"notes": ["The mean plasma frequency is 1.73 eV for the majority spin and 1.37 eV for the minority spin, which add in squares. In these sums the two spins have 0.30 and 0.07 states per eV and atom, with root-mean-square velocities of 2.67 and 4.22 × 10⁵ m/s. With one relaxation time, the current's spin polarisation is 23%, in favour of the majority spin."]}, "run_times": {"this_property": ["r²SCAN single point with band energies, 5 runs (14 atoms, 7×7×7 k-mesh, spin-polarised): from 12 s (bands at 20 k-points) to 47 s (bands at 320 k-points) on 16 vCPUs (AMD EPYC), summing to 2.2 min.", "BoltzTraP2, band interpolation and Boltzmann transport, 3 runs (14 atoms, 9 bands): from 5 s (20 irreducible k-points) to 5 s (84 irreducible k-points) on 4 vCPUs (AMD EPYC), summing to 15 s.", "Together these used 36 vCPU-minutes."]}}